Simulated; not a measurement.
{"series": "added H, on a rearranged form of bare β-Si₃N₄(0001)", "what_changes": "the coverage", "about": "These values are gathered from the members' own records, and the series may have further members that aren't given here. A pair of members is compared in the methods that have both. The methods disagree on it if two put it in opposite orders, each by more than any stated margin, and it's otherwise too close to tell if one is within that margin. Signs are counted likewise. A percentage is null where the mean size is within the margin. Agreement between methods doesn't show that they're right.", "quantities": [{"quantity": "the mean energy of 1/2 H₂(g) → H(surface), in eV", "methods_and_checks": ["r²SCAN+rVV10, on the lowest structures that a search on learned potentials and DFT's relaxations found. A mean or a change counts from the starting surface. RPBE, rev-vdW-DF2 and HSE06 are single points on the r²SCAN+rVV10 structures and lattice, and of those only rev-vdW-DF2 has dispersion. The cell keeps the untreated lattice, so a modified layer can be strained. Energies have no zero-point, thermal or spin–orbit terms, and none is a barrier. These values haven't been checked against measurements. The starting surface is a rearranged form, which a search with nothing added found below the surface as it was first made."], "members": [{"member": "2.7 per nm², or 4/3 for each (1×1) cell of the unreconstructed face", "note": "The added atoms lie on the surface, and break none of its back bonds.", "r²SCAN+rVV10": -1.43, "RPBE": -1.23, "rev-vdW-DF2": -1.33, "HSE06": -1.45}, {"member": "4.0 per nm², or 2 for each (1×1) cell of the unreconstructed face", "note": "The added atoms lie on the surface, and break none of its back bonds.", "r²SCAN+rVV10": -1.43, "RPBE": -1.24, "rev-vdW-DF2": -1.33, "HSE06": -1.45}, {"member": "5.3 per nm², or 8/3 for each (1×1) cell of the unreconstructed face", "note": "Back bonds broken in the cell: 2. Added atoms that lie beneath a neighbour, other than H on N, O or a halogen: 0. Atoms other than H, N, O, S and halogens that lie over 1.2 Å from the starting places that they best match: 1 Si (up to 1.5 Å). New bonds among the surface's own atoms: 1 Si–N.", "r²SCAN+rVV10": -1.32, "RPBE": -1.13, "rev-vdW-DF2": -1.2, "HSE06": -1.34}, {"member": "9.3 per nm², or 14/3 for each (1×1) cell of the unreconstructed face", "note": "Back bonds broken in the cell: 9. Added atoms that lie beneath a neighbour, other than H on N, O or a halogen: 0. Atoms other than H, N, O, S and halogens that lie over 1.2 Å from the starting places that they best match: 3 Si (up to 2.2 Å). New bonds among the surface's own atoms: 3 Si–N. These changes count from the rearranged start. Of the back bonds of the surface as it was first made it breaks fewer (none), so some may only undo that rearrangement.", "r²SCAN+rVV10": -1.29, "RPBE": -1.03, "rev-vdW-DF2": -1.16, "HSE06": -1.27}, {"member": "12.0 per nm², or 6 for each (1×1) cell of the unreconstructed face", "note": "Back bonds broken in the cell: 9. Added atoms that lie beneath a neighbour, other than H on N, O or a halogen: 0. Atoms other than H, N, O, S and halogens that lie over 1.2 Å from the starting places that they best match: 3 Si (up to 2.2 Å). New bonds among the surface's own atoms: 3 Si–N. These changes count from the rearranged start. Of the back bonds of the surface as it was first made it breaks fewer (none), so some may only undo that rearrangement.", "r²SCAN+rVV10": -1.3, "RPBE": -1.04, "rev-vdW-DF2": -1.17, "HSE06": -1.28}, {"member": "18.7 per nm², or 28/3 for each (1×1) cell of the unreconstructed face", "note": "Back bonds broken in the cell: 13. Added atoms that lie beneath a neighbour, other than H on N, O or a halogen: 0. Atoms other than H, N, O, S and halogens that lie over 1.2 Å from the starting places that they best match: 4 Si (up to 3.5 Å; 3 lifted by over 1.5 Å, and at most 2.0). New bonds among the surface's own atoms: 2 Si–N. These changes count from the rearranged start. Of the back bonds of the surface as it was first made it breaks fewer (5), so some may only undo that rearrangement.", "r²SCAN+rVV10": -0.75, "RPBE": -0.58, "rev-vdW-DF2": -0.67, "HSE06": -0.74}], "agreement": {"margin": 0.03, "all methods": {"on_each_member's_sign": {"agree": 6, "disagree": 0}, "on_each_pair's_order": {"agree": 11, "disagree": 0, "too_close_to_tell": 4}}, "RPBE against r²SCAN+rVV10": {"on_each_member's_sign": {"agree": 6, "disagree": 0}, "on_each_pair's_order": {"agree": 11, "disagree": 0, "too_close_to_tell": 4}, "mean_difference": 0.212, "mean_absolute_difference_as_percent_of_the_mean_size": 16.9, "mean_absolute_difference_in_changes_between_members_as_percent_of_their_mean_size": 17.4}, "rev-vdW-DF2 against r²SCAN+rVV10": {"on_each_member's_sign": {"agree": 6, "disagree": 0}, "on_each_pair's_order": {"agree": 11, "disagree": 0, "too_close_to_tell": 4}, "mean_difference": 0.11, "mean_absolute_difference_as_percent_of_the_mean_size": 8.8, "mean_absolute_difference_in_changes_between_members_as_percent_of_their_mean_size": 9.4}, "HSE06 against r²SCAN+rVV10": {"on_each_member's_sign": {"agree": 6, "disagree": 0}, "on_each_pair's_order": {"agree": 11, "disagree": 0, "too_close_to_tell": 4}, "mean_difference": -0.00167, "mean_absolute_difference_as_percent_of_the_mean_size": 1.5, "mean_absolute_difference_in_changes_between_members_as_percent_of_their_mean_size": 9.1}}}, {"quantity": "the rise of the vacuum level over the slab's inside, in eV", "methods_and_checks": [{"for": ["2.7 per nm², or 4/3 for each (1×1) cell of the unreconstructed face", "4.0 per nm², or 2 for each (1×1) cell of the unreconstructed face"], "about": "r²SCAN+rVV10, on the lowest structures that a search on learned potentials and DFT's relaxations found. A mean or a change counts from the starting surface. RPBE, rev-vdW-DF2 and HSE06 are single points on the r²SCAN+rVV10 structures and lattice, and of those only rev-vdW-DF2 has dispersion. The cell keeps the untreated lattice, so a modified layer can be strained. Energies have no zero-point, thermal or spin–orbit terms, and none is a barrier. These values haven't been checked against measurements. The starting surface is a rearranged form, which a search with nothing added found below the surface as it was first made."}, {"for": ["5.3 per nm², or 8/3 for each (1×1) cell of the unreconstructed face", "9.3 per nm², or 14/3 for each (1×1) cell of the unreconstructed face", "12.0 per nm², or 6 for each (1×1) cell of the unreconstructed face", "18.7 per nm², or 28/3 for each (1×1) cell of the unreconstructed face"], "about": "r²SCAN+rVV10, on the lowest structures that a search on learned potentials and DFT's relaxations found. A mean or a change counts from the starting surface. RPBE, rev-vdW-DF2 and HSE06 are single points on the r²SCAN+rVV10 structures and lattice, and of those only rev-vdW-DF2 has dispersion. The cell keeps the untreated lattice, so a modified layer can be strained. Energies have no zero-point, thermal or spin–orbit terms, and none is a barrier. These values haven't been checked against measurements. The starting surface is a rearranged form, which a search with nothing added found below the surface as it was first made. A rebuilt layer's shift of levels depends on the structure that its search ended in, which all the methods share. In 76 such layers a second search moved it by a mean 22% (0.24 eV) in r²SCAN+rVV10, and by up to 2 eV, with a change of sign. It moved 78 plain overlayers' shifts by a mean 4%, and seven of those by 0.05 to 0.5 eV."}], "members": [{"member": "2.7 per nm², or 4/3 for each (1×1) cell of the unreconstructed face", "r²SCAN+rVV10": -0.66, "RPBE": -0.64, "rev-vdW-DF2": -0.66, "HSE06": -0.67}, {"member": "4.0 per nm², or 2 for each (1×1) cell of the unreconstructed face", "r²SCAN+rVV10": -0.99, "RPBE": -0.95, "rev-vdW-DF2": -0.98, "HSE06": -1.0}, {"member": "5.3 per nm², or 8/3 for each (1×1) cell of the unreconstructed face", "r²SCAN+rVV10": -1.0, "RPBE": -0.96, "rev-vdW-DF2": -0.99, "HSE06": -1.01}, {"member": "9.3 per nm², or 14/3 for each (1×1) cell of the unreconstructed face", "r²SCAN+rVV10": -1.14, "RPBE": -1.1, "rev-vdW-DF2": -1.15, "HSE06": -1.18}, {"member": "12.0 per nm², or 6 for each (1×1) cell of the unreconstructed face", "r²SCAN+rVV10": -1.41, "RPBE": -1.34, "rev-vdW-DF2": -1.41, "HSE06": -1.44}, {"member": "18.7 per nm², or 28/3 for each (1×1) cell of the unreconstructed face", "r²SCAN+rVV10": -1.25, "RPBE": -1.18, "rev-vdW-DF2": -1.27, "HSE06": -1.28}], "agreement": {"margin": 0.03, "all methods": {"on_each_member's_sign": {"agree": 6, "disagree": 0}, "on_each_pair's_order": {"agree": 14, "disagree": 0, "too_close_to_tell": 1}}, "RPBE against r²SCAN+rVV10": {"on_each_member's_sign": {"agree": 6, "disagree": 0}, "on_each_pair's_order": {"agree": 14, "disagree": 0, "too_close_to_tell": 1}, "mean_difference": 0.0467, "mean_absolute_difference_as_percent_of_the_mean_size": 4.3, "mean_absolute_difference_in_changes_between_members_as_percent_of_their_mean_size": 7.3}, "rev-vdW-DF2 against r²SCAN+rVV10": {"on_each_member's_sign": {"agree": 6, "disagree": 0}, "on_each_pair's_order": {"agree": 14, "disagree": 0, "too_close_to_tell": 1}, "mean_difference": -0.00167, "mean_absolute_difference_as_percent_of_the_mean_size": 0.8, "mean_absolute_difference_in_changes_between_members_as_percent_of_their_mean_size": 4.5}, "HSE06 against r²SCAN+rVV10": {"on_each_member's_sign": {"agree": 6, "disagree": 0}, "on_each_pair's_order": {"agree": 14, "disagree": 0, "too_close_to_tell": 1}, "mean_difference": -0.0217, "mean_absolute_difference_as_percent_of_the_mean_size": 2.0, "mean_absolute_difference_in_changes_between_members_as_percent_of_their_mean_size": 4.9}}}, {"quantity": "the energy to take off NH₃(g), in eV", "methods_and_checks": ["r²SCAN+rVV10. Each value is one local removal from the lowest structure that a search found, with ligands from within 5 Å. What stays behind was only relaxed, so a value is an upper bound, and can jump by several eV between members with the atom that was within reach and how well its hole heals. All the methods share those structures, so their agreement doesn't make such a jump a trend in etching. None has been checked against a measurement. RPBE, rev-vdW-DF2 and HSE06 are single points on the r²SCAN+rVV10 structures and lattice, and of those only rev-vdW-DF2 has dispersion. The cell keeps the untreated lattice, so a modified layer can be strained. Energies have no zero-point, thermal or spin–orbit terms, and none is a barrier."], "members": [{"member": "2.7 per nm², or 4/3 for each (1×1) cell of the unreconstructed face", "note": "Bonds cut: 3 Si–N, 1 Si–H and 2 N–H. It had none of its 3 ligands, and took 3 from other atoms.", "r²SCAN+rVV10": 6.82, "RPBE": 5.65, "rev-vdW-DF2": 6.24, "HSE06": 6.73}, {"member": "4.0 per nm², or 2 for each (1×1) cell of the unreconstructed face", "note": "Bonds cut: 3 Si–N, 2 N–H and 1 Si–H. It had none of its 3 ligands, and took 3 from other atoms.", "r²SCAN+rVV10": 6.8, "RPBE": 5.6, "rev-vdW-DF2": 6.21, "HSE06": 6.7}, {"member": "5.3 per nm², or 8/3 for each (1×1) cell of the unreconstructed face", "note": "Bonds cut: 1 Si–N and 1 Si–H. It had 2 of its 3 ligands, and took 1 from other atoms.", "r²SCAN+rVV10": 4.61, "RPBE": 3.76, "rev-vdW-DF2": 4.14, "HSE06": 4.4}, {"member": "9.3 per nm², or 14/3 for each (1×1) cell of the unreconstructed face", "note": "Bonds cut: 2 Si–N and 2 Si–H. It had 1 of its 3 ligands, and took 2 from other atoms.", "r²SCAN+rVV10": 5.45, "RPBE": 4.24, "rev-vdW-DF2": 5.07, "HSE06": 5.18}, {"member": "12.0 per nm², or 6 for each (1×1) cell of the unreconstructed face", "note": "Bonds cut: 2 Si–N and 2 Si–H. It had 1 of its 3 ligands, and took 2 from other atoms.", "r²SCAN+rVV10": 5.37, "RPBE": 4.15, "rev-vdW-DF2": 4.99, "HSE06": 5.1}, {"member": "18.7 per nm², or 28/3 for each (1×1) cell of the unreconstructed face", "note": "Bonds cut: 2 Si–N, 1 N–H and 1 Si–H. It had 1 of its 3 ligands, and took 2 from other atoms.", "r²SCAN+rVV10": 1.78, "RPBE": 0.93, "rev-vdW-DF2": 1.51, "HSE06": 1.43}], "agreement": {"margin": 0.03, "all methods": {"on_each_member's_sign": {"agree": 6, "disagree": 0}, "on_each_pair's_order": {"agree": 14, "disagree": 0, "too_close_to_tell": 1}}, "RPBE against r²SCAN+rVV10": {"on_each_member's_sign": {"agree": 6, "disagree": 0}, "on_each_pair's_order": {"agree": 14, "disagree": 0, "too_close_to_tell": 1}, "mean_difference": -1.08, "mean_absolute_difference_as_percent_of_the_mean_size": 21.1, "mean_absolute_difference_in_changes_between_members_as_percent_of_their_mean_size": 9.3}, "rev-vdW-DF2 against r²SCAN+rVV10": {"on_each_member's_sign": {"agree": 6, "disagree": 0}, "on_each_pair's_order": {"agree": 14, "disagree": 0, "too_close_to_tell": 1}, "mean_difference": -0.445, "mean_absolute_difference_as_percent_of_the_mean_size": 8.7, "mean_absolute_difference_in_changes_between_members_as_percent_of_their_mean_size": 7.2}, "HSE06 against r²SCAN+rVV10": {"on_each_member's_sign": {"agree": 6, "disagree": 0}, "on_each_pair's_order": {"agree": 14, "disagree": 0, "too_close_to_tell": 1}, "mean_difference": -0.215, "mean_absolute_difference_as_percent_of_the_mean_size": 4.2, "mean_absolute_difference_in_changes_between_members_as_percent_of_their_mean_size": 5.9}}}]}